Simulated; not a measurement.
{"formula": "Ra3Si6O9N4", "space_group": "P3", "property": "orbital make-up of the electronic states", "method": {"name": "r²SCAN, with Löwdin's projections of the states", "program": "our DFT code", "known_error": "In our tests on 61 crystals, our DFT code and VASP agreed within 0.05 eV on a centre and 1 point on a share nine times in ten, but another choice of orbitals often changes a share by 10 to 60% of itself, and typically moves a centre by 0.1 eV, or by 0.3 for an early metal's d and 0.7 for a metal's p."}, "notes": ["Our DFT code projects the states on free atoms' orbitals, made orthogonal by Löwdin's method, and our own script averages over energy, so counts and shares are approximate.", "A shell's centre is the mean energy of the middle 80% of its filled states, over all its element's atoms, and its marks are the means around their 10% and 90% points. Its count includes its share of the bonds, so a formally empty shell has one too.", "What a shell has below the lowest energy that is counted, as in the 2s bands of N, O and F, is left out, so its count can be short.", "Energies are from the valence-band top, and states are counted down to −12 eV. A shell may have gaps between its marks, so its centre is a mean and needn't be a level. Weight in a distant band can pull a mark far out, and the centre too.", "The shares of the highest filled and the lowest empty state are means over any states that are degenerate with them. Those within 0.3 eV can differ, since a flatter band nearby can outweigh that state.", "The empty d shell of Ra is projected on for the shares, and not for the counts.", "The d shell of Ra is wide enough to take in part of the neighbours' states, so its weight in the filled states can be too high.", "The values leave out spin–orbit coupling.", "The remaining notes are on the crystal's structure and ground state.", "Nearly all the compounds of Ra from which the hull is built are copies of like elements' compounds, so a missing competing phase is likelier than usual.", "The gap in r²SCAN is typically 20 to 30% too narrow, by our tests."], "caution": "Some of these results are doubtful; see the notes after them.", "values": {"filled_shells": {"Si 3p": {"electrons_per_atom": 1.0, "centre_eV": -4.67, "lower_mark_eV": -7.7, "upper_mark_eV": -2.1}, "O 2p": {"electrons_per_atom": 5.2, "centre_eV": -2.66, "lower_mark_eV": -6.4, "upper_mark_eV": -1.0}, "N 2p": {"electrons_per_atom": 4.6, "centre_eV": -3.41, "lower_mark_eV": -7.2, "upper_mark_eV": -0.4}}, "shares_within_0.3_eV_of_the_valence_band_top_percent": {"N 2p": 56, "O 2p": 38, "Ra 6d": 2, "Si 3p": 1, "the rest": 3}, "shares_within_0.3_eV_of_the_conduction_band_bottom_percent": {"Ra 6d": 2, "O 2p": 1, "Si 3p": 1, "N 2p": 1, "the rest": 95}, "shares_of_the_highest_filled_state_percent": {"N 2p": 57, "O 2p": 38, "Ra 6d": 1, "Si 3p": 1, "the rest": 3}, "shares_of_the_lowest_empty_state_percent": {"Ra 6d": 2, "the rest": 98}}, "structure": {"cell": {"a": 7.319, "c": 6.946}, "sites": [["Ra", "1a", 0, 0, 0], ["Ra", "1b", "1/3", "2/3", 0.127], ["Ra", "1c", "2/3", "1/3", 0.1969], ["Si", "3d", 0.0411, 0.789, 0.4914], ["Si", "3d", 0.453, 0.0765, 0.6964], ["O", "3d", 0.0143, 0.7272, 0.2681], ["O", "3d", 0.1178, 0.4079, 0.5536], ["O", "3d", 0.4001, 0.023, 0.9193], ["N", "1a", 0, 0, 0.5404], ["N", "3d", 0.4261, 0.2945, 0.6313]], "relaxed_in": "r²SCAN", "starting_structure": "a guess, made by putting other elements into another crystal's structure, with its cell estimated from like compounds, by learned potentials and a fit to DFT's volumes"}, "ground_state": {"method": "r²SCAN", "program": "our DFT code", "energy_above_hull_meV_per_atom": 0, "magnetic_order": "none"}, "notes_on_the_results": {"notes": ["The rest of the states lies in shells that aren't named, such as most elements' outer s, or in no orbital, as between the atoms. At the conduction-band bottom it is so large that the named shells are a poor description. Most metals' empty p shells aren't projected on, so their neighbours' counts and shares take in part of that weight."]}, "run_times": {"this_property": ["Our DFT code, r²SCAN single point with density of states, 2 runs (22 atoms, 4×4×4 k-mesh, 648-point k-mesh for the density of states): 45 s to 2.4 min each on 16 vCPUs.", "Of these, the runs added for the analysis of the shells (methods run: r²SCAN) used 12 vCPU-minutes.", "Of these, the runs added for the analysis of the band edges (methods run: r²SCAN) used 38 vCPU-minutes.", "A calculation may also rest on runs that weren't added for it."]}}